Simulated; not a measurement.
{"material": "I-43d Cu₁₅Si₄(110) on Pm-3m ScF₃(110)", "family": "metals on semiconductors and insulators", "design": {"substrate": "ScF3", "film": "Cu15Si4", "fit": 1}, "method": "One abrupt interface between two stoichiometric slabs in vacuum, at 0 K, with the film strained to the substrate. Indices are on the axes of each space group's standard setting. Each crystal was relaxed beforehand in r²SCAN+rVV10 in VASP. The learned potential PET-MAD ranked its faces and endings, and with D3 chose the arrangement, and but for magnetic metals and some other magnets set the film's thinning and inner displacements and each slab's far face, which DFT holds as they are. r²SCAN+rVV10 in our DFT code (PAW, 480 eV, dipole correction) relaxed up to 6 Å on each side of the interface, and the same atoms of each slab alone, for up to three pairs of endings. The values are those of the pair with the highest work of separation less the cost of its two cuts, which is the potential's less what the bare slabs gain in DFT. Band edges are those of the unstrained bulk crystals in HSE06, plus any spin–orbit shift from r²SCAN in VASP, lined up by the atoms' potentials in each slab's middle, and followed to the interface along any field there.", "check_against_measurements": {"summary": "The barriers were compared with published measurements on 249 pairs, whatever face was measured and with a pair's two barriers related by its measured gap, and were 0.45 eV off for electrons and 0.53 for holes (root mean square), with the largest misses on wide gaps. Their differences between two substrates under one metal beat predicting none, though for electrons only narrowly without the gaps of over 5 eV, but those between two metals on one substrate didn't: they were 0.44 eV off against 0.38, though 70% of those measured at 0.2 eV or more had the right sign. The works were compared with those of 62 pairs, mostly from liquid drops on ceramics or glass and then raised by 28% (the median by which the solid metals' calculated surface energies exceed their liquids' measured surface tensions), and were 0.76 J/m² too high on average, most of all on nitrides, SiC and diamond, and their differences were worse than predicting none (1.04 against 0.54 J/m²). The dipole is unchecked. Where two metals' barriers were calculated to differ by 0.65 eV or more, the measured difference was typically a third of that, so a ranking of metals is the calculation's, and may not hold in real contacts. The 25 electron barriers that were calculated at 0.6 eV or less, with 1.5 eV or more for holes, were 0.5 eV too low on average. About a fifth of the library was added after this comparison: most of its magnets, ordered alloys and semimetals, every crystal of over 24 atoms, and those with Pr, Nd or a noble gas. Eleven electron barriers with those metals, seven of them Cr's, were then 0.77 eV off, or 0.43 without Cr on BN, which was 2.2 eV too low. Three more were stopped unfinished.", "properties": {"electron barrier": {"bar": "missed, with an error in a change of substrate of 0.63 eV, against a bar of 0.40 and 1.31 for predicting no change", "least_change_taken_as_resolved": "0.65 eV"}, "hole barrier": {"bar": "missed, with an error in a change of substrate of 0.80 eV, against a bar of 0.40 and 1.71 for predicting no change", "least_change_taken_as_resolved": "0.8 eV"}}, "failed": {"a barrier's change between two metals on one substrate": "an error of 0.44 eV, against a bar of 0.40 and 0.38 for predicting no change", "work of separation": "an error in a change of 1.04 J/m², against a bar of 0.45 and 0.54 for predicting no change"}}, "known_limit": "Against measurements of liquid metals on crystals with a gap, this method's works of separation did worse than predicting no change. They are those of ideal, clean faces, and can be many times the measured ones, above all on diamond, SiC and nitrides.", "warnings": ["Only those faces of Cu₁₅Si₄ that have small cells were tried, so it may have one of lower energy.", "Nothing tests how far the two crystals would react in time, or whether this interface could be grown. Other faces, endings or oxygen contents can give very different values."], "caution": "Some of these results are doubtful; see the notes after them.", "substrate": {"formula": "ScF3", "space_group": "Pm-3m", "lattice_lengths_A": [4.032, 4.032, 4.032], "face": "(110)", "cells_in_the_ending": 1, "outer_planes_before_relaxing": "F, ScF at 1.4 Å, F₂ at 2.9 Å (the cut goes through a plane of F₂, and leaves it partly filled, with F)", "on_the_relaxed_bare_face": "each element's outermost atom lies at a depth of 0.0 Å for F and 1.8 Å for Sc", "hse06_gap_eV": 8.79, "r2scan_rvv10_gap_without_spin_orbit_coupling_eV": 6.98, "spin_orbit_coupling_included": false, "bare_ionisation_energy_eV": 12.95, "bare_electron_affinity_eV": 4.16}, "film": {"formula": "Cu15Si4", "space_group": "I-43d", "lattice_lengths_A": [9.591, 9.591, 9.591], "face": "(110)", "cells_in_the_ending": 1, "outer_planes_before_relaxing": "Cu₂, Cu₂ at 0.4 Å, Cu at 0.7 Å, Cu₃ at 1.1 Å", "on_the_relaxed_bare_face": "each element's outermost atom lies at a depth of 0.0 Å for Cu and 1.1 Å for Si", "note": "The lattice lengths are the unstrained crystal's, and the bare levels the strained film's.", "bare_work_function_eV": 4.45}, "fit": "2 cells of Cu₁₅Si₄(110) on 6 of ScF₃(110), with [001] along [1-12], in 137.9 Å² and 320 atoms; the film is strained by +3.0% and +3.0% in the plane and −2.0% along its normal", "values": {"electron_barrier_eV": 2.18, "hole_barrier_eV": 6.62, "work_of_separation_J_per_m2": 0.49, "shortest_distance_across_A": 1.95, "interface_dipole_eV": -1.88}, "standard_errors": {}, "definitions": {"electron_barrier_eV": "The substrate's conduction edge less the Fermi level.", "hole_barrier_eV": "The Fermi level less the substrate's valence edge.", "work_of_separation_J_per_m2": "The energy to part the interface into two relaxed slabs, with the film still strained.", "shortest_distance_across_A": "The shortest distance between an atom of the substrate and one of the film.", "interface_dipole_eV": "How far joining raises the film's levels against the substrate's, from where a common vacuum level puts them."}, "search": ["the learned potential PET-MAD, with D3's dispersion, relaxed 96 placings of 3 pairs of endings, and has a work of separation of 0.64 J/m² for this one", "ScF₃ ends, before relaxing and in one cell of its face, in F, ScF at 1.4 Å, F₂ at 2.9 Å (the cut goes through a plane of F₂, and leaves it partly filled, with F)", "Cu₁₅Si₄ ends, before relaxing and in one cell of its face, in Cu₂, Cu₂ at 0.4 Å, Cu at 0.7 Å, Cu₃ at 1.1 Å"], "other_endings": ["in the same DFT with Cu₁₅Si₄ ending in Cu₃, Cu₂Si at 0.5 Å, Si₂ at 1.0 Å, Cu₂Si at 1.5 Å, which ranks 0.08 J/m² behind: electron barrier 2.26 eV, hole barrier 6.54 eV, dipole −1.75 eV and work of separation 0.40 J/m², with a bare work function of 4.66 eV for Cu₁₅Si₄ and Si–F nearest across (its joined cell's furthest atom, of F, moved 1.34 Å; less sure, for a rearranged joined cell and a rearranged bare slab)", "in the same DFT with Cu₁₅Si₄ ending in Cu, Cu₃ at 0.5 Å, Cu₂Si at 0.9 Å, Si₂ at 1.4 Å (the cut goes through a plane of Cu₂, and leaves it partly filled, with Cu), which ranks 0.10 J/m² behind: electron barrier 2.13 eV, hole barrier 6.66 eV, dipole −1.75 eV and work of separation 0.41 J/m², with a bare work function of 4.53 eV for Cu₁₅Si₄ and Si–F nearest across (its joined cell's furthest atom, of F, moved 1.15 Å; less sure, for a rearranged bare slab)"], "bonding": "shortest distance across 1.95 Å (Cu–F, the film's atom first); contacts within 1.17 times their covalent radii and 0.7 Å of both atoms' shortest: Cu–F 5.1 per nm² at 1.95–2.18 Å, Cu–Sc 4.4 per nm² at 2.87–3.29 Å", "structure": {"cell_A": [[8.063, 5.701, 0.0], [-8.063, 11.403, 0.0], [0.0, 0.0, 48.0]], "symbols": "F Sc F F F Sc F F F Sc F F F Sc F F F Sc F F F Sc F F F Sc F F F Sc F F F Sc F F F Sc F F F Sc F F F Sc F F F Sc F F F Sc F F F Sc F F F Sc F F F Sc F F F Sc F F F Sc F F F Sc F F F Sc F F F Sc F F F Sc F F F Sc F F F Sc F F F Sc F F F Sc F F F Sc F F F Sc F F F Sc F F F Sc F F F Sc F F F Sc F F F Sc F F F Sc F F F Sc F F F Sc F F F Sc F F F Sc F F F Sc F F F Sc F F F Sc F F Cu Cu Cu Si Cu Cu Si Si Cu Cu Si Cu Cu Cu Cu Cu Cu Cu Cu Cu Cu Cu Si Cu Cu Si Si Cu Cu Si Cu Cu Cu Cu Cu Cu Cu Cu Cu Cu Cu Si Cu Cu Si Si Cu Cu Si Cu Cu Cu Cu Cu Cu Cu Cu Cu Cu Cu Si Cu Cu Si Si Cu Cu Si Cu Cu Cu Cu Cu Cu Cu Cu Cu Cu Cu Si Cu Cu Si Si Cu Cu Si Cu Cu Cu Cu Cu Cu Cu Cu Cu Cu Cu Si Cu Cu Si Si Cu Cu Si Cu Cu Cu Cu Cu Cu Cu Cu Cu Cu Cu Si Cu Cu Si Si Cu Cu Si Cu Cu Cu Cu Cu Cu Cu Cu Cu Cu Cu Si Cu Cu Si Si Cu Cu Si Cu Cu Cu Cu Cu Cu Cu Cu", "substrate_atoms": 168, "positions_from_the_learned_potential_A": [[-4.03, 6.42, 7.32], [-4.03, 5.71, 9.01], [-2.01, 5.47, 9.04], [-4.03, 9.79, 10.24], [-4.03, 7.08, 10.42], [-4.03, 8.56, 11.8], [-2.01, 8.55, 11.83], [-4.03, 7.13, 13.22], [-4.03, 9.98, 13.22], [-4.03, 5.7, 14.64], [-2.02, 5.7, 14.64], [-4.03, 9.98, 16.07], [-4.03, 7.13, 16.07], [-4.03, 8.55, 17.49], [-2.02, 8.55, 17.49], [-4.03, 7.13, 18.92], [-4.03, 9.98, 18.92], [-4.03, 5.7, 20.35], [-2.02, 5.7, 20.35], [-4.03, 9.98, 21.77], [-4.03, 7.13, 21.77], [-4.03, 8.55, 23.17], [-2.01, 8.54, 23.25], [-4.03, 6.9, 24.41], [-4.01, 9.78, 24.8], [4.01, 11.4, 25.95], [-2.01, 5.61, 26.0], [-4.47, 7.3, 27.0], [-4.03, 12.12, 7.32], [-4.03, 11.42, 9.01], [-2.01, 11.17, 9.04], [4.03, 4.08, 10.24], [-4.03, 12.79, 10.42], [4.03, 2.85, 11.8], [-2.01, 14.25, 11.83], [-4.03, 12.83, 13.22], [4.03, 4.28, 13.22], [-4.03, 11.4, 14.64], [-2.02, 11.4, 14.64], [4.03, 4.28, 16.07], [-4.03, 12.83, 16.07], [4.03, 2.85, 17.49], [-2.02, 14.25, 17.49], [-4.03, 12.83, 18.92], [4.03, 4.28, 18.92], [-4.03, 11.4, 20.35], [-2.02, 11.4, 20.35], [4.03, 4.28, 21.77], [-4.03, 12.83, 21.77], [-4.03, 14.24, 23.16], [-2.01, 14.27, 23.26], [-4.08, 12.53, 24.28], [4.07, 4.1, 24.8], [-4.06, 11.47, 25.93], [-2.02, 11.41, 26.05], [-4.2, 13.28, 26.69], [-0.0, 0.72, 7.32], [0.01, 0.01, 9.01], [-6.04, 11.17, 9.04], [-0.0, 4.08, 10.24], [0.0, 1.38, 10.42], [0.0, 2.85, 11.8], [2.02, 2.85, 11.83], [0.0, 1.43, 13.22], [0.0, 4.28, 13.22], [0.0, 0.0, 14.64], [-6.05, 11.4, 14.64], [0.0, 4.28, 16.07], [-0.0, 1.43, 16.07], [-0.0, 2.85, 17.49], [2.02, 2.85, 17.49], [-0.0, 1.43, 18.92], [-0.0, 4.28, 18.92], [0.0, 0.0, 20.35], [-6.05, 11.4, 20.35], [0.0, 4.28, 21.77], [-0.0, 1.43, 21.77], [-0.0, 2.83, 23.14], [2.01, 2.9, 23.26], [0.0, 1.21, 24.42], [0.02, 4.0, 24.83], [-7.99, 11.42, 25.95], [-6.03, 11.15, 26.19], [-0.08, 1.59, 27.1], [-0.0, 6.42, 7.32], [0.01, 5.71, 9.01], [2.02, 5.47, 9.04], [-0.0, 9.79, 10.24], [0.0, 7.08, 10.42], [0.0, 8.56, 11.8], [2.02, 8.55, 11.83], [0.0, 7.13, 13.22], [0.0, 9.98, 13.22], [-0.0, 5.7, 14.64], [2.02, 5.7, 14.64], [0.0, 9.98, 16.07], [-0.0, 7.13, 16.07], [0.0, 8.55, 17.49], [2.02, 8.55, 17.49], [-0.0, 7.13, 18.92], [0.0, 9.98, 18.92], [-0.0, 5.7, 20.35], [2.02, 5.7, 20.35], [0.0, 9.98, 21.77], [-0.0, 7.13, 21.77], [-0.0, 8.58, 23.17], [2.01, 8.63, 23.25], [0.1, 6.92, 24.4], [-0.08, 9.8, 24.82], [0.01, 5.68, 25.86], [2.04, 5.57, 26.17], [-0.09, 7.24, 27.1], [-0.0, 12.12, 7.32], [0.01, 11.42, 9.01], [2.02, 11.17, 9.04], [-0.0, 15.49, 10.24], [0.0, 12.79, 10.42], [0.0, 14.26, 11.8], [-6.04, 8.55, 11.83], [-0.0, 12.83, 13.22], [0.0, 15.68, 13.22], [-0.0, 11.4, 14.64], [2.02, 11.4, 14.64], [0.0, 15.68, 16.07], [0.0, 12.83, 16.07], [-0.0, 14.25, 17.49], [-6.05, 8.55, 17.49], [0.0, 12.83, 18.92], [0.0, 15.68, 18.92], [-0.0, 11.4, 20.35], [2.02, 11.4, 20.35], [0.0, 15.68, 21.77], [0.0, 12.83, 21.77], [0.01, 14.24, 23.16], [-6.04, 8.58, 23.25], [0.01, 12.59, 24.4], [0.03, 15.49, 24.77], [0.04, 11.49, 26.02], [2.0, 11.05, 26.08], [0.29, 13.21, 26.94], [4.03, 6.42, 7.32], [4.04, 5.71, 9.01], [6.05, 5.47, 9.04], [4.03, 9.79, 10.24], [4.03, 7.08, 10.42], [4.03, 8.56, 11.8], [-2.01, 2.85, 11.83], [4.03, 7.13, 13.22], [4.03, 9.98, 13.22], [4.03, 5.7, 14.64], [6.05, 5.7, 14.64], [4.03, 9.98, 16.07], [4.03, 7.13, 16.07], [4.03, 8.55, 17.49], [6.05, 8.55, 17.49], [4.03, 7.13, 18.92], [4.03, 9.98, 18.92], [4.03, 5.7, 20.35], [6.05, 5.7, 20.35], [4.03, 9.98, 21.77], [4.03, 7.13, 21.77], [4.02, 8.53, 23.17], [6.05, 8.53, 23.26], [3.87, 6.8, 24.35], [4.05, 9.75, 24.79], [4.08, 5.71, 25.98], [6.14, 5.29, 26.26], [4.67, 7.48, 26.6], [1.8, 10.31, 40.68], [2.82, 6.08, 40.62], [-0.05, 3.62, 40.54], [4.47, 4.3, 40.51], [-1.85, 5.46, 40.4], [1.09, 7.93, 40.13], [3.45, 8.48, 39.98], [-0.5, 9.9, 40.03], [5.05, 6.56, 39.63], [2.23, 3.97, 39.45], [0.53, 5.72, 39.56], [-4.08, 13.6, 39.34], [-1.34, 7.64, 39.37], [5.81, 8.88, 39.23], [1.52, 9.64, 38.43], [2.73, 6.8, 38.36], [0.1, 11.77, 38.18], [4.36, 4.44, 38.14], [-1.37, 5.36, 38.03], [-0.94, 9.57, 37.72], [3.78, 8.98, 37.56], [0.42, 7.34, 37.55], [2.55, 2.86, 37.24], [1.4, 5.06, 37.2], [4.76, 6.73, 36.9], [-1.87, 3.2, 36.7], [6.23, 4.64, 36.7], [-3.25, 13.86, 36.36], [1.51, 9.25, 36.08], [2.51, 7.05, 36.04], [0.48, 11.57, 35.78], [3.67, 4.64, 35.83], [-0.84, 5.29, 35.67], [-1.43, 9.55, 35.32], [4.31, 8.73, 35.17], [0.15, 7.49, 35.02], [2.7, 2.46, 34.87], [1.57, 5.31, 34.72], [5.81, 4.44, 34.37], [-1.36, 11.78, 34.2], [4.1, 6.44, 34.2], [0.53, 9.89, 33.95], [2.26, 8.16, 33.87], [-3.06, 13.55, 33.68], [-0.53, 5.59, 33.37], [3.52, 4.19, 33.44], [1.0, 3.55, 33.05], [-1.78, 9.54, 32.88], [4.62, 8.45, 32.84], [0.12, 7.89, 32.54], [2.58, 10.28, 32.46], [1.8, 5.81, 32.3], [-2.46, 15.28, 32.02], [-1.2, 3.78, 31.82], [4.23, 5.97, 31.77], [0.21, 10.24, 31.55], [2.74, 8.0, 31.48], [3.11, 3.78, 31.2], [-0.37, 6.02, 31.07], [4.62, 10.2, 31.15], [-1.5, 8.44, 30.69], [5.48, 7.82, 30.62], [0.81, 3.88, 30.15], [2.16, 6.02, 29.92], [2.14, 10.32, 29.93], [0.78, 8.21, 30.0], [-2.62, 14.91, 29.57], [-1.52, 4.17, 29.39], [4.45, 5.87, 29.28], [-0.2, 10.57, 29.16], [3.12, 8.1, 29.15], [3.03, 3.9, 28.85], [0.0, 5.97, 28.79], [4.21, 10.26, 28.77], [-1.22, 8.44, 28.42], [5.43, 8.16, 28.24], [1.8, 1.76, 40.68], [-5.24, 8.93, 40.62], [-0.05, 12.17, 40.54], [-3.6, 7.15, 40.51], [-1.85, 14.01, 40.4], [-6.98, 10.78, 40.13], [-4.61, 11.33, 39.98], [-0.5, 1.35, 40.03], [-3.02, 9.41, 39.63], [2.23, 12.52, 39.45], [0.53, 14.27, 39.56], [3.98, 10.74, 39.34], [6.73, 4.79, 39.37], [-2.25, 11.73, 39.23], [1.52, 1.09, 38.43], [-5.33, 9.65, 38.36], [0.1, 3.22, 38.18], [-3.71, 7.29, 38.14], [-1.37, 13.92, 38.03], [7.13, 6.72, 37.72], [-4.28, 11.83, 37.56], [0.42, 15.89, 37.55], [2.55, 11.41, 37.24], [1.4, 13.61, 37.2], [-3.3, 9.58, 36.9], [-1.87, 11.76, 36.7], [-1.84, 7.49, 36.7], [-3.25, 5.31, 36.36], [-6.55, 12.1, 36.08], [-5.55, 9.9, 36.04], [0.48, 3.02, 35.78], [-4.39, 7.49, 35.83], [-0.84, 13.84, 35.67], [6.63, 6.7, 35.32], [-3.75, 11.58, 35.17], [0.15, 16.04, 35.02], [2.7, 11.01, 34.87], [1.57, 13.86, 34.72], [-2.25, 7.29, 34.37], [-1.36, 3.22, 34.2], [-3.97, 9.29, 34.2], [0.53, 1.34, 33.95], [-5.8, 11.01, 33.87], [-3.06, 5.0, 33.68], [-0.52, 14.18, 33.34], [-4.58, 7.05, 33.41], [0.98, 12.12, 33.07], [6.35, 6.74, 32.85], [-3.52, 11.31, 32.82], [0.09, 16.42, 32.5], [-5.44, 13.12, 32.52], [1.74, 14.38, 32.28], [-2.5, 6.79, 32.06], [-1.28, 12.46, 31.86], [-3.92, 8.9, 31.74], [0.31, 1.61, 31.49], [-5.47, 10.93, 31.4], [3.19, 12.35, 31.13], [-0.38, 14.62, 30.87], [-3.56, 12.97, 30.99], [6.58, 5.64, 30.67], [-2.51, 10.67, 30.72], [0.83, 12.5, 30.32], [-5.89, 8.88, 29.92], [2.19, 1.7, 29.93], [-7.29, 10.95, 29.71], [-2.49, 6.44, 29.59], [-1.53, 12.7, 29.49], [-3.55, 8.75, 29.27], [-0.34, 1.83, 29.17], [-4.82, 10.85, 29.05], [2.95, 12.44, 28.8], [0.11, 14.39, 28.55], [-3.83, 13.02, 28.61], [6.69, 5.19, 28.43], [-2.46, 10.78, 28.3]], "relaxed_positions_A": [[-4.03, 6.42, 7.32], [-4.03, 5.71, 9.01], [-2.01, 5.47, 9.04], [-4.03, 9.79, 10.24], [-4.03, 7.08, 10.42], [-4.03, 8.56, 11.8], [-2.01, 8.55, 11.83], [-4.03, 7.13, 13.22], [-4.03, 9.98, 13.22], [-4.03, 5.7, 14.64], [-2.02, 5.7, 14.64], [-4.03, 9.98, 16.07], [-4.03, 7.13, 16.07], [-4.03, 8.55, 17.49], [-2.02, 8.55, 17.49], [-4.03, 7.13, 18.92], [-4.03, 9.98, 18.92], [-4.03, 5.7, 20.35], [-2.02, 5.7, 20.35], [-4.03, 9.98, 21.77], [-4.03, 7.13, 21.77], [-4.03, 8.54, 23.21], [-2.01, 8.54, 23.21], [-4.02, 6.89, 24.39], [-4.0, 9.81, 24.78], [3.99, 11.4, 25.99], [-2.02, 5.62, 25.97], [-4.55, 7.33, 26.91], [-4.03, 12.12, 7.32], [-4.03, 11.42, 9.01], [-2.01, 11.17, 9.04], [4.03, 4.08, 10.24], [-4.03, 12.79, 10.42], [4.03, 2.85, 11.8], [-2.01, 14.25, 11.83], [-4.03, 12.83, 13.22], [4.03, 4.28, 13.22], [-4.03, 11.4, 14.64], [-2.02, 11.4, 14.64], [4.03, 4.28, 16.07], [-4.03, 12.83, 16.07], [4.03, 2.85, 17.49], [-2.02, 14.25, 17.49], [-4.03, 12.83, 18.92], [4.03, 4.28, 18.92], [-4.03, 11.4, 20.35], [-2.02, 11.4, 20.35], [4.03, 4.28, 21.77], [-4.03, 12.83, 21.77], [-4.03, 14.24, 23.2], [-2.01, 14.27, 23.24], [-4.1, 12.52, 24.24], [4.06, 4.14, 24.76], [-4.04, 11.5, 25.95], [-2.01, 11.45, 25.96], [-4.13, 13.34, 26.6], [-0.0, 0.72, 7.32], [0.01, 0.01, 9.01], [-6.04, 11.17, 9.04], [-0.0, 4.08, 10.24], [0.0, 1.38, 10.42], [0.0, 2.85, 11.8], [2.02, 2.85, 11.83], [0.0, 1.43, 13.22], [0.0, 4.28, 13.22], [0.0, 0.0, 14.64], [-6.05, 11.4, 14.64], [0.0, 4.28, 16.07], [0.0, 1.43, 16.07], [0.0, 2.85, 17.49], [2.02, 2.85, 17.49], [0.0, 1.43, 18.92], [0.0, 4.28, 18.92], [0.0, 0.0, 20.35], [-6.05, 11.4, 20.35], [0.0, 4.28, 21.77], [0.0, 1.43, 21.77], [-0.01, 2.82, 23.18], [2.01, 2.9, 23.22], [0.0, 1.2, 24.39], [0.0, 4.04, 24.79], [-8.0, 11.45, 26.0], [-6.03, 11.22, 26.15], [-0.11, 1.68, 27.02], [-0.0, 6.42, 7.32], [0.01, 5.71, 9.01], [2.02, 5.47, 9.04], [-0.0, 9.79, 10.24], [0.0, 7.08, 10.42], [0.0, 8.56, 11.8], [2.02, 8.55, 11.83], [0.0, 7.13, 13.22], [0.0, 9.98, 13.22], [0.0, 5.7, 14.64], [2.02, 5.7, 14.64], [0.0, 9.98, 16.07], [0.0, 7.13, 16.07], [0.0, 8.55, 17.49], [2.02, 8.55, 17.49], [0.0, 7.13, 18.92], [0.0, 9.98, 18.92], [0.0, 5.7, 20.35], [2.02, 5.7, 20.35], [0.0, 9.98, 21.77], [0.0, 7.13, 21.77], [-0.01, 8.58, 23.2], [2.0, 8.64, 23.2], [0.09, 6.93, 24.4], [-0.08, 9.81, 24.8], [-0.0, 5.69, 25.89], [2.03, 5.58, 26.16], [-0.11, 7.25, 27.09], [-0.0, 12.12, 7.32], [0.01, 11.42, 9.01], [2.02, 11.17, 9.04], [-0.0, 15.49, 10.24], [0.0, 12.79, 10.42], [0.0, 14.26, 11.8], [-6.04, 8.55, 11.83], [0.0, 12.83, 13.22], [0.0, 15.68, 13.22], [0.0, 11.4, 14.64], [2.02, 11.4, 14.64], [0.0, 15.68, 16.07], [0.0, 12.83, 16.07], [0.0, 14.25, 17.49], [-6.05, 8.55, 17.49], [0.0, 12.83, 18.92], [0.0, 15.68, 18.92], [0.0, 11.4, 20.35], [2.02, 11.4, 20.35], [0.0, 15.68, 21.77], [0.0, 12.83, 21.77], [0.01, 14.24, 23.21], [-6.04, 8.58, 23.21], [0.04, 12.58, 24.37], [0.04, 15.53, 24.75], [0.03, 11.49, 26.04], [1.98, 11.02, 26.05], [0.32, 13.22, 26.89], [4.03, 6.42, 7.32], [4.04, 5.71, 9.01], [6.05, 5.47, 9.04], [4.03, 9.79, 10.24], [4.03, 7.08, 10.42], [4.03, 8.56, 11.8], [-2.01, 2.85, 11.83], [4.03, 7.13, 13.22], [4.03, 9.98, 13.22], [4.03, 5.7, 14.64], [6.05, 5.7, 14.64], [4.03, 9.98, 16.07], [4.03, 7.13, 16.07], [4.03, 8.55, 17.49], [6.05, 8.55, 17.49], [4.03, 7.13, 18.92], [4.03, 9.98, 18.92], [4.03, 5.7, 20.35], [6.05, 5.7, 20.35], [4.03, 9.98, 21.77], [4.03, 7.13, 21.77], [4.01, 8.52, 23.21], [6.04, 8.53, 23.23], [3.84, 6.81, 24.33], [4.04, 9.78, 24.76], [4.07, 5.73, 26.0], [6.11, 5.33, 26.19], [4.65, 7.52, 26.55], [1.81, 10.32, 40.68], [2.83, 6.09, 40.63], [-0.04, 3.63, 40.55], [4.48, 4.31, 40.52], [-1.85, 5.47, 40.41], [1.09, 7.94, 40.14], [3.46, 8.49, 39.99], [-0.49, 9.91, 40.03], [5.06, 6.57, 39.64], [2.24, 3.98, 39.45], [0.54, 5.73, 39.57], [-4.07, 13.61, 39.35], [-1.33, 7.65, 39.38], [5.82, 8.89, 39.24], [1.53, 9.66, 38.44], [2.74, 6.82, 38.36], [0.11, 11.78, 38.19], [4.36, 4.45, 38.15], [-1.37, 5.38, 38.04], [-0.93, 9.58, 37.73], [3.79, 8.99, 37.57], [0.43, 7.35, 37.56], [2.56, 2.87, 37.25], [1.41, 5.07, 37.2], [4.77, 6.74, 36.91], [-1.86, 3.22, 36.71], [6.23, 4.65, 36.71], [-3.25, 13.87, 36.37], [1.52, 9.26, 36.09], [2.52, 7.06, 36.05], [0.49, 11.58, 35.79], [3.68, 4.65, 35.83], [-0.83, 5.3, 35.68], [-1.43, 9.56, 35.33], [4.32, 8.74, 35.18], [0.16, 7.5, 35.03], [2.71, 2.47, 34.88], [1.57, 5.32, 34.73], [5.82, 4.45, 34.38], [-1.35, 11.79, 34.21], [4.1, 6.45, 34.2], [0.54, 9.9, 33.96], [2.27, 8.17, 33.88], [-3.05, 13.56, 33.68], [-0.52, 5.59, 33.37], [3.52, 4.21, 33.44], [1.01, 3.57, 33.05], [-1.76, 9.54, 32.91], [4.61, 8.46, 32.84], [0.15, 7.9, 32.54], [2.59, 10.31, 32.47], [1.81, 5.84, 32.3], [-2.45, 15.29, 32.02], [-1.18, 3.77, 31.81], [4.23, 5.99, 31.75], [0.22, 10.26, 31.55], [2.72, 8.03, 31.48], [3.11, 3.78, 31.21], [-0.35, 6.03, 31.08], [4.64, 10.22, 31.17], [-1.48, 8.48, 30.69], [5.46, 7.86, 30.59], [0.82, 3.88, 30.12], [2.18, 6.03, 29.9], [2.14, 10.35, 29.91], [0.78, 8.22, 29.97], [-2.62, 14.91, 29.6], [-1.52, 4.2, 29.41], [4.49, 5.88, 29.25], [-0.21, 10.6, 29.19], [3.14, 8.13, 29.15], [3.06, 3.92, 28.87], [0.03, 5.96, 28.8], [4.22, 10.32, 28.8], [-1.24, 8.5, 28.41], [5.43, 8.24, 28.2], [1.81, 1.77, 40.68], [-5.23, 8.94, 40.63], [-0.04, 12.18, 40.55], [-3.59, 7.17, 40.52], [-1.85, 14.02, 40.41], [-6.97, 10.79, 40.14], [-4.6, 11.34, 39.99], [-0.49, 1.36, 40.03], [-3.01, 9.43, 39.64], [2.24, 12.53, 39.45], [0.54, 14.28, 39.57], [3.99, 10.76, 39.35], [6.74, 4.8, 39.38], [-2.24, 11.74, 39.24], [1.53, 1.1, 38.44], [-5.32, 9.67, 38.36], [0.11, 3.23, 38.19], [-3.7, 7.3, 38.15], [-1.37, 13.93, 38.04], [7.13, 6.73, 37.73], [-4.28, 11.84, 37.57], [0.43, 15.9, 37.56], [2.56, 11.42, 37.25], [1.41, 13.62, 37.2], [-3.29, 9.59, 36.91], [-1.86, 11.77, 36.71], [-1.83, 7.5, 36.71], [-3.25, 5.32, 36.37], [-6.54, 12.11, 36.09], [-5.54, 9.91, 36.05], [0.49, 3.03, 35.79], [-4.39, 7.5, 35.83], [-0.83, 13.85, 35.68], [6.64, 6.71, 35.33], [-3.74, 11.59, 35.18], [0.16, 16.05, 35.03], [2.71, 11.02, 34.88], [1.57, 13.87, 34.73], [-2.24, 7.3, 34.38], [-1.35, 3.23, 34.21], [-3.96, 9.3, 34.2], [0.54, 1.35, 33.96], [-5.79, 11.02, 33.88], [-3.05, 5.01, 33.68], [-0.51, 14.21, 33.35], [-4.58, 7.06, 33.41], [0.98, 12.14, 33.07], [6.35, 6.77, 32.85], [-3.53, 11.32, 32.82], [0.12, 16.45, 32.49], [-5.45, 13.12, 32.51], [1.76, 14.38, 32.27], [-2.49, 6.8, 32.07], [-1.28, 12.5, 31.86], [-3.9, 8.92, 31.76], [0.32, 1.63, 31.47], [-5.47, 10.93, 31.39], [3.22, 12.35, 31.11], [-0.35, 14.66, 30.88], [-3.57, 12.96, 30.97], [6.58, 5.67, 30.66], [-2.48, 10.68, 30.75], [0.85, 12.53, 30.31], [-5.9, 8.9, 29.9], [2.19, 1.71, 29.89], [-7.28, 10.99, 29.67], [-2.46, 6.48, 29.6], [-1.52, 12.71, 29.48], [-3.55, 8.75, 29.31], [-0.4, 1.83, 29.17], [-4.81, 10.87, 29.04], [2.95, 12.48, 28.77], [0.09, 14.39, 28.56], [-3.81, 13.04, 28.56], [6.71, 5.14, 28.43], [-2.46, 10.8, 28.32]], "largest_force_eV_per_A": 0.022}, "notes_on_the_results": {"warnings": ["ScF₃'s bare levels, and so the dipole, are those of its partly filled plane, and may be far from a real surface's. So may the line-up, where the crystals hardly bond.", "Alone, the slab of ScF₃ has rearranged, moving an atom of F by 1.5 Å. Its bare levels are that slab's, and the work is measured against it."]}, "run_times": ["structure search with the learned potential PET-MAD and D3 (320 atoms): 1,213 s on 16 vCPUs (Intel Xeon).", "r²SCAN+rVV10 potentials and edges of a bulk crystal in our DFT code (4 atoms): 6 s on 16 vCPUs (AMD EPYC).", "HSE06 band edges of a bulk crystal in our DFT code (4 atoms): 5 s on 16 vCPUs (AMD EPYC).", "r²SCAN+rVV10 relaxation of a slab in our DFT code, 7 runs (152 to 320 atoms): 169 to 3,014 s each on 16 vCPUs (Intel Xeon).", "r²SCAN+rVV10 single point of a slab in our DFT code, 3 runs (320 atoms): 488 to 845 s each on 60 vCPUs (Intel Xeon).", "r²SCAN+rVV10 single point of a slab in our DFT code, 4 runs (152 to 168 atoms): 208 to 318 s each on 16 vCPUs (AMD EPYC, Intel Xeon)."]}